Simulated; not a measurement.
{"material": "P4₂/mnm SnO₂(100) on P4₂/mmc PtS(110)", "family": "junctions of semiconductors and insulators", "design": {"substrate": "PtS", "film": "SnO2", "fit": 1}, "method": "One abrupt interface between two stoichiometric slabs in vacuum, at 0 K, with the film strained to the substrate. Indices are on the axes of each space group's standard setting. Each crystal was relaxed beforehand in r²SCAN+rVV10 in VASP. The learned potential PET-MAD ranked its faces and endings, and with D3 chose the arrangement, and but for magnetic metals and some other magnets set the film's thinning and inner displacements and each slab's far face, which DFT holds as they are. r²SCAN+rVV10 in our DFT code (PAW, 480 eV, dipole correction) relaxed up to 6 Å on each side of the interface, and the same atoms of each slab alone, for up to three pairs of endings. The values are those of the pair with the highest work of separation less the cost of its two cuts, which is the potential's less what the bare slabs gain in DFT. Band edges are those of the unstrained bulk crystals in HSE06, plus any spin–orbit shift from r²SCAN in VASP, lined up by the atoms' potentials in each slab's middle, and followed to the interface along any field there.", "check_against_measurements": {"summary": "The valence offsets were compared with published measurements on 103 pairs, whatever face was measured, and the conduction offsets on 40, many of them derived from measured gaps. They were 0.91 and 0.93 eV off (root mean square). Half of the valence offsets were within 0.38 eV, but 19 missed by over 1 eV, and the worst by 3.9 eV. Sorted afterwards, those with a face that is said to be made neutral by a partly filled plane, or with a warning of a field, did no better than predicting no change, and those with a gap of over 6 eV were about 1.2 eV off. The work and the dipole are unchecked. About a fifth of the library was added after this comparison: most of its magnets, ordered alloys and semimetals, every crystal of over 24 atoms, and those with Pr, Nd or a noble gas.", "properties": {"valence offset": {"bar": "missed, with a mean error in a change of 0.92 eV, against a bar of 0.35 and 1.76 for predicting no change", "least_change_taken_as_resolved": "0.95 eV"}, "conduction offset": {"bar": "missed, with a mean error in a change of 0.70 eV, against a bar of 0.35 and 1.42 for predicting no change", "least_change_taken_as_resolved": "0.95 eV"}}}, "warnings": ["Nothing tests how far the two crystals would react in time, or whether this interface could be grown. Other faces, endings or oxygen contents can give very different values."], "caution": "Some of these results are doubtful; see the notes after them.", "substrate": {"formula": "PtS", "space_group": "P4_2/mmc", "lattice_lengths_A": [3.476, 3.476, 6.121], "face": "(110)", "cells_in_the_ending": 1, "outer_planes_before_relaxing": "Pt, S₂ at 1.2 Å, Pt₂ at 2.5 Å (the cut goes through a plane of Pt₂, and leaves it partly filled, with Pt)", "on_the_relaxed_bare_face": "each element's outermost atom lies at a depth of 0.0 Å for Pt and 0.0 Å for S", "hse06_gap_eV": 1.57, "r2scan_rvv10_gap_without_spin_orbit_coupling_eV": 0.8, "spin_orbit_coupling_included": true, "bare_ionisation_energy_eV": 6.25, "bare_electron_affinity_eV": 4.69}, "film": {"formula": "SnO2", "space_group": "P4_2/mnm", "lattice_lengths_A": [4.752, 4.752, 3.205], "face": "(100)", "cells_in_the_ending": 1, "outer_planes_before_relaxing": "O, Sn at 0.9 Å, O at 1.8 Å, O at 2.4 Å", "on_the_relaxed_bare_face": "each element's outermost atom lies at a depth of 0.0 Å for O and 1.1 Å for Sn", "note": "The lattice lengths are the unstrained crystal's, and the bare levels the strained film's.", "hse06_gap_eV": 2.85, "r2scan_rvv10_gap_without_spin_orbit_coupling_eV": 1.75, "spin_orbit_coupling_included": true, "bare_ionisation_energy_eV": 9.6, "bare_electron_affinity_eV": 6.75}, "fit": "2 cells of SnO₂(100) on 1 of PtS(110), with [010] along [1-10], in 30.1 Å² and 84 atoms; the film is strained by +3.5% and −4.5% in the plane and +0.2% along its normal", "values": {"valence_offset_eV": -2.63, "conduction_offset_eV": -1.34, "work_of_separation_J_per_m2": 1.22, "shortest_distance_across_A": 2.11, "interface_dipole_eV": 0.72, "alignment": "staggered (type II), with the lower conduction edge in SnO₂ and the higher valence edge in PtS"}, "standard_errors": {"valence_offset_eV": 0.2, "conduction_offset_eV": 0.2, "interface_dipole_eV": 0.2}, "definitions": {"valence_offset_eV": "The film's valence edge less the substrate's.", "conduction_offset_eV": "The film's conduction edge less the substrate's.", "work_of_separation_J_per_m2": "The energy to part the interface into two relaxed slabs, with the film still strained.", "shortest_distance_across_A": "The shortest distance between an atom of the substrate and one of the film.", "interface_dipole_eV": "How far joining raises the film's levels against the substrate's, from where a common vacuum level puts them.", "standard_errors": "Rough allowances for tied endings, a field in a slab, charge in r²SCAN's bands or a semimetal's gap on the k-mesh. They aren't statistical, and leave out the method's own error."}, "search": ["the learned potential PET-MAD, with D3's dispersion, relaxed 32 placings, and has a work of separation of 1.07 J/m² for this one", "PtS ends, before relaxing and in one cell of its face, in Pt, S₂ at 1.2 Å, Pt₂ at 2.5 Å (the cut goes through a plane of Pt₂, and leaves it partly filled, with Pt)", "SnO₂ ends, before relaxing and in one cell of its face, in O, Sn at 0.9 Å, O at 1.8 Å, O at 2.4 Å"], "other_endings": [], "bonding": "shortest distance across 2.11 Å (O–Pt, the film's atom first); contacts within 1.17 times their covalent radii and 0.7 Å of both atoms' shortest: O–Pt 6.6 per nm² at 2.11–2.12 Å", "structure": {"cell_A": [[4.916, 0.0, 0.0], [0.0, 6.121, 0.0], [0.0, 0.0, 53.76]], "symbols": "Pt S S Pt Pt S S Pt Pt S S Pt Pt S S Pt Pt S S Pt Pt S S Pt Pt S S Pt Pt S S Pt Pt S S Pt O Sn O O Sn O O Sn O O Sn O O Sn O O Sn O O Sn O O Sn O O Sn O O Sn O O Sn O O Sn O O Sn O O Sn O O Sn O O Sn O", "substrate_atoms": 36, "positions_from_the_learned_potential_A": [[3.3, 5.68, 6.75], [4.71, 1.29, 6.82], [0.18, 4.38, 6.83], [1.14, 6.05, 8.19], [3.75, 2.95, 8.08], [2.42, 1.51, 9.36], [2.51, 4.54, 9.38], [3.71, 6.11, 10.56], [1.25, 3.05, 10.61], [0.0, 1.53, 11.81], [0.0, 4.59, 11.81], [1.23, 0.0, 13.04], [3.69, 3.06, 13.04], [2.46, 1.53, 14.27], [2.46, 4.59, 14.27], [3.69, 0.0, 15.5], [1.23, 3.06, 15.5], [0.0, 1.53, 16.73], [0.0, 4.59, 16.73], [1.23, 0.0, 17.95], [3.69, 3.06, 17.95], [2.46, 1.53, 19.18], [2.46, 4.59, 19.18], [3.69, 0.0, 20.41], [1.23, 3.06, 20.41], [0.0, 1.53, 21.64], [0.0, 4.59, 21.64], [1.23, 6.12, 22.86], [3.68, 3.06, 22.86], [2.45, 1.53, 24.09], [2.45, 4.59, 24.09], [3.69, 6.12, 25.31], [1.21, 3.06, 25.3], [4.89, 1.51, 26.53], [4.89, 4.6, 26.54], [3.57, 3.05, 27.49], [4.27, 6.1, 47.01], [3.68, 1.51, 45.92], [2.57, 6.1, 45.03], [0.2, 1.51, 44.46], [1.17, 6.1, 43.53], [2.11, 1.51, 42.57], [4.56, 6.11, 42.11], [3.64, 1.51, 41.15], [2.72, 6.11, 40.17], [0.26, 1.52, 39.75], [1.18, 6.1, 38.77], [2.09, 1.51, 37.79], [4.55, 6.1, 37.36], [3.64, 1.51, 36.39], [2.72, 6.11, 35.4], [0.26, 1.52, 34.99], [1.18, 6.1, 34.0], [2.11, 1.51, 33.04], [4.58, 6.11, 32.56], [3.61, 1.51, 31.63], [2.63, 6.11, 30.69], [0.13, 1.4, 30.06], [1.36, 6.11, 29.11], [2.21, 1.67, 28.4], [4.27, 3.04, 47.01], [3.68, 4.57, 45.92], [2.57, 3.04, 45.03], [0.2, 4.58, 44.46], [1.17, 3.04, 43.53], [2.11, 4.57, 42.57], [4.56, 3.04, 42.11], [3.64, 4.58, 41.15], [2.72, 3.05, 40.17], [0.26, 4.58, 39.75], [1.18, 3.04, 38.77], [2.09, 4.57, 37.79], [4.55, 3.04, 37.36], [3.64, 4.58, 36.39], [2.72, 3.05, 35.4], [0.26, 4.58, 34.99], [1.18, 3.04, 34.0], [2.11, 4.58, 33.04], [4.65, 3.05, 32.47], [3.61, 4.58, 31.63], [2.63, 3.04, 30.73], [0.13, 4.69, 30.06], [1.04, 3.04, 29.35], [2.21, 4.42, 28.4]], "relaxed_positions_A": [[3.3, 5.68, 6.75], [4.71, 1.29, 6.82], [0.18, 4.38, 6.83], [1.14, 6.05, 8.19], [3.75, 2.95, 8.08], [2.42, 1.51, 9.36], [2.51, 4.54, 9.38], [3.71, 6.11, 10.56], [1.25, 3.05, 10.61], [0.0, 1.53, 11.81], [0.0, 4.59, 11.81], [1.23, 0.0, 13.04], [3.69, 3.06, 13.04], [2.46, 1.53, 14.27], [2.46, 4.59, 14.27], [3.69, 0.0, 15.5], [1.23, 3.06, 15.5], [0.0, 1.53, 16.73], [0.0, 4.59, 16.73], [1.23, 0.0, 17.95], [3.69, 3.06, 17.95], [2.46, 1.53, 19.18], [2.46, 4.59, 19.18], [3.69, 0.0, 20.41], [1.23, 3.06, 20.41], [0.0, 1.53, 21.64], [0.0, 4.59, 21.64], [1.23, 6.12, 22.88], [3.68, 3.06, 22.86], [2.46, 1.53, 24.1], [2.46, 4.59, 24.1], [3.72, 6.12, 25.32], [1.21, 3.06, 25.31], [4.91, 1.51, 26.55], [4.91, 4.6, 26.55], [3.6, 3.05, 27.52], [4.24, 6.11, 46.95], [3.65, 1.52, 45.87], [2.55, 6.11, 44.98], [0.17, 1.52, 44.41], [1.14, 6.11, 43.47], [2.08, 1.52, 42.51], [4.53, 6.11, 42.06], [3.61, 1.52, 41.09], [2.69, 6.12, 40.11], [0.24, 1.52, 39.69], [1.15, 6.11, 38.71], [2.07, 1.52, 37.73], [4.53, 6.11, 37.31], [3.61, 1.52, 36.33], [2.69, 6.12, 35.35], [0.24, 1.52, 34.93], [1.15, 6.11, 33.95], [2.1, 1.52, 33.01], [4.54, 6.11, 32.54], [3.59, 1.51, 31.57], [2.61, 6.11, 30.65], [0.13, 1.41, 30.05], [1.33, 6.11, 29.03], [2.24, 1.69, 28.4], [4.24, 3.05, 46.95], [3.65, 4.58, 45.87], [2.55, 3.05, 44.98], [0.17, 4.58, 44.41], [1.14, 3.05, 43.47], [2.08, 4.58, 42.51], [4.53, 3.05, 42.06], [3.61, 4.58, 41.09], [2.69, 3.05, 40.11], [0.24, 4.58, 39.69], [1.15, 3.05, 38.71], [2.07, 4.58, 37.73], [4.53, 3.05, 37.31], [3.61, 4.58, 36.33], [2.69, 3.05, 35.35], [0.24, 4.58, 34.93], [1.15, 3.05, 33.95], [2.1, 4.58, 33.01], [4.61, 3.05, 32.45], [3.59, 4.59, 31.57], [2.58, 3.05, 30.74], [0.13, 4.7, 30.05], [1.03, 3.05, 29.32], [2.24, 4.42, 28.4]], "largest_force_eV_per_A": 0.009}, "notes_on_the_results": {"warnings": ["PtS's bare levels, and so the dipole, are those of its partly filled plane, and may be far from a real surface's. So may the line-up, where the crystals hardly bond.", "In r²SCAN's narrower gaps the two crystals' bands overlap, so charge that passes between them may make the offsets too small.", "Alone, the slab of PtS has rearranged, moving an atom of Pt by 1.3 Å. Its bare levels are that slab's, and the work is measured against it."]}, "run_times": ["structure search with the learned potential PET-MAD and D3 (84 atoms): 254 s on 16 vCPUs (AMD EPYC).", "r²SCAN+rVV10 potentials and edges of a bulk crystal in our DFT code, 2 runs (4 to 6 atoms): 6 to 8 s each on 16 vCPUs (Intel Xeon).", "HSE06 band edges of a bulk crystal in our DFT code, 2 runs (4 to 6 atoms): 5 to 8 s each on 16 vCPUs (AMD EPYC, Intel Xeon).", "r²SCAN+rVV10 relaxation of a slab in our DFT code, 3 runs (36 to 84 atoms): 81 to 1,037 s each on 16 vCPUs (Intel Xeon).", "r²SCAN+rVV10 single point of a slab in our DFT code, 3 runs (36 to 84 atoms): 26 to 141 s each on 16 vCPUs (Intel Xeon)."]}